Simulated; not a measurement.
{"material": "Im-3m K(100) on Cmcm Ta₃N₅(110)", "family": "metals on semiconductors and insulators", "design": {"substrate": "Ta3N5", "film": "K", "fit": 1}, "method": "One abrupt interface between two stoichiometric slabs in vacuum, at 0 K, with the film strained to the substrate. Indices are on the axes of each space group's standard setting. Each crystal was relaxed beforehand in r²SCAN+rVV10 in VASP. The learned potential PET-MAD ranked its faces and endings, and with D3 chose the arrangement, and but for magnetic metals and some other magnets set the film's thinning and inner displacements and each slab's far face, which DFT holds as they are. r²SCAN+rVV10 in our DFT code (PAW, 480 eV, dipole correction) relaxed up to 6 Å on each side of the interface, and the same atoms of each slab alone, for up to three pairs of endings. The values are those of the pair with the highest work of separation less the cost of its two cuts, which is the potential's less what the bare slabs gain in DFT. Band edges are those of the unstrained bulk crystals in HSE06, plus any spin–orbit shift from r²SCAN in VASP, lined up by the atoms' potentials in each slab's middle, and followed to the interface along any field there.", "check_against_measurements": {"summary": "The barriers were compared with published measurements on 249 pairs, whatever face was measured and with a pair's two barriers related by its measured gap, and were 0.45 eV off for electrons and 0.53 for holes (root mean square), with the largest misses on wide gaps. Their differences between two substrates under one metal beat predicting none, though for electrons only narrowly without the gaps of over 5 eV, but those between two metals on one substrate didn't: they were 0.44 eV off against 0.38, though 70% of those measured at 0.2 eV or more had the right sign. The works were compared with those of 62 pairs, mostly from liquid drops on ceramics or glass and then raised by 28% (the median by which the solid metals' calculated surface energies exceed their liquids' measured surface tensions), and were 0.76 J/m² too high on average, most of all on nitrides, SiC and diamond, and their differences were worse than predicting none (1.04 against 0.54 J/m²). The dipole is unchecked. Where two metals' barriers were calculated to differ by 0.65 eV or more, the measured difference was typically a third of that, so a ranking of metals is the calculation's, and may not hold in real contacts. The 25 electron barriers that were calculated at 0.6 eV or less, with 1.5 eV or more for holes, were 0.5 eV too low on average. About a fifth of the library was added after this comparison: most of its magnets, ordered alloys and semimetals, every crystal of over 24 atoms, and those with Pr, Nd or a noble gas. Eleven electron barriers with those metals, seven of them Cr's, were then 0.77 eV off, or 0.43 without Cr on BN, which was 2.2 eV too low. Three more were stopped unfinished.", "properties": {"electron barrier": {"bar": "missed, with an error in a change of substrate of 0.63 eV, against a bar of 0.40 and 1.31 for predicting no change", "least_change_taken_as_resolved": "0.65 eV"}, "hole barrier": {"bar": "missed, with an error in a change of substrate of 0.80 eV, against a bar of 0.40 and 1.71 for predicting no change", "least_change_taken_as_resolved": "0.8 eV"}}, "failed": {"a barrier's change between two metals on one substrate": "an error of 0.44 eV, against a bar of 0.40 and 0.38 for predicting no change", "work of separation": "an error in a change of 1.04 J/m², against a bar of 0.45 and 0.54 for predicting no change"}}, "known_limit": "Against measurements of liquid metals on crystals with a gap, this method's works of separation did worse than predicting no change. They are those of ideal, clean faces, and can be many times the measured ones, above all on diamond, SiC and nitrides. Our DFT code often warns that a k-mesh, which is shifted off Γ, lacks the crystal's symmetry. For 107 bulk crystals with that warning, the HSE06 gaps were within 0.1 eV of VASP's. Its effect on the slabs is untested.", "warnings": ["Nothing tests how far the two crystals would react in time, or whether this interface could be grown. Other faces, endings or oxygen contents can give very different values."], "caution": "Some of these results are doubtful; see the notes after them.", "substrate": {"formula": "Ta3N5", "space_group": "Cmcm", "lattice_lengths_A": [3.874, 10.24, 10.272], "face": "(110)", "cells_in_the_ending": 1, "outer_planes_before_relaxing": "N₃, Ta₃ at 0.6 Å, N₂ at 0.9 Å, N₂ at 1.3 Å", "on_the_relaxed_bare_face": "each element's outermost atom lies at a depth of 0.0 Å for N and 0.5 Å for Ta", "hse06_gap_eV": 2.24, "r2scan_rvv10_gap_without_spin_orbit_coupling_eV": 1.58, "spin_orbit_coupling_included": true, "bare_ionisation_energy_eV": 6.24, "bare_electron_affinity_eV": 4.01}, "film": {"formula": "K", "space_group": "Im-3m", "lattice_lengths_A": [5.304, 5.304, 5.304], "face": "(100)", "cells_in_the_ending": 1, "outer_planes_before_relaxing": "K, K at 2.7 Å", "note": "The lattice lengths are the unstrained crystal's, and the bare levels the strained film's.", "bare_work_function_eV": 2.18}, "fit": "2 cells of K(100) on 1 of Ta₃N₅(110), with [001] along [1-10], in 56.2 Å² and 122 atoms; the film is strained by +3.2% and −3.2% in the plane and +0.3% along its normal", "values": {"electron_barrier_eV": 0.2, "hole_barrier_eV": 2.04, "work_of_separation_J_per_m2": 0.87, "shortest_distance_across_A": 2.82, "interface_dipole_eV": -2.03}, "standard_errors": {"electron_barrier_eV": 0.2, "hole_barrier_eV": 0.2, "interface_dipole_eV": 0.2}, "definitions": {"electron_barrier_eV": "The substrate's conduction edge less the Fermi level.", "hole_barrier_eV": "The Fermi level less the substrate's valence edge.", "work_of_separation_J_per_m2": "The energy to part the interface into two relaxed slabs, with the film still strained.", "shortest_distance_across_A": "The shortest distance between an atom of the substrate and one of the film.", "interface_dipole_eV": "How far joining raises the film's levels against the substrate's, from where a common vacuum level puts them.", "standard_errors": "Rough allowances for tied endings, a field in a slab, charge in r²SCAN's bands or a semimetal's gap on the k-mesh. They aren't statistical, and leave out the method's own error."}, "search": ["the learned potential PET-MAD, with D3's dispersion, relaxed 32 placings, and has a work of separation of 1.02 J/m² for this one", "Ta₃N₅ ends, before relaxing and in one cell of its face, in N₃, Ta₃ at 0.6 Å, N₂ at 0.9 Å, N₂ at 1.3 Å"], "other_endings": [], "bonding": "shortest distance across 2.82 Å (K–N, the film's atom first); contacts within 1.17 times their covalent radii and 0.7 Å of both atoms' shortest: K–N 16.0 per nm² at 2.82–3.06 Å, K–Ta 5.3 per nm² at 3.29–3.42 Å", "structure": {"cell_A": [[5.474, 0.0, 0.0], [0.0, 10.272, 0.0], [0.0, 0.0, 50.4]], "symbols": "N N N Ta Ta Ta N N N N Ta Ta Ta N N N N N N Ta Ta Ta N N N N Ta Ta Ta N N N N N N Ta Ta Ta N N N N Ta Ta Ta N N N N N N Ta Ta Ta N N N N Ta Ta Ta N N N N N N Ta Ta Ta N N N N Ta Ta Ta N N N N N N Ta Ta Ta N N N N Ta Ta Ta N N N N N N Ta Ta Ta N N N N Ta Ta Ta N N N K K K K K K K K K K", "substrate_atoms": 112, "positions_from_the_learned_potential_A": [[0.02, 9.51, 7.52], [0.02, 5.9, 7.52], [0.72, 2.57, 7.82], [0.86, 7.7, 8.06], [1.36, 4.5, 8.24], [1.37, 0.64, 8.24], [2.43, 9.01, 8.36], [2.42, 6.4, 8.36], [3.3, 1.21, 8.72], [3.3, 3.93, 8.72], [4.07, 5.76, 9.0], [4.07, 9.65, 9.0], [4.64, 2.57, 9.28], [5.16, 7.7, 9.55], [0.37, 0.75, 9.81], [0.37, 4.38, 9.81], [3.91, 9.51, 11.11], [3.91, 5.9, 11.11], [4.57, 2.57, 11.37], [4.96, 7.7, 11.57], [0.09, 4.53, 11.8], [0.09, 0.61, 11.8], [0.92, 9.05, 12.15], [0.92, 6.36, 12.15], [1.83, 1.22, 12.42], [1.83, 3.91, 12.42], [2.66, 5.75, 12.74], [2.66, 9.66, 12.74], [3.27, 2.57, 12.96], [3.65, 7.7, 13.11], [4.33, 0.76, 13.37], [4.33, 4.38, 13.37], [2.53, 9.52, 14.76], [2.53, 5.89, 14.76], [3.21, 2.57, 15.02], [3.6, 7.7, 15.16], [4.2, 4.52, 15.39], [4.2, 0.62, 15.39], [5.03, 9.05, 15.7], [5.03, 6.36, 15.7], [0.46, 1.22, 16.04], [0.46, 3.91, 16.04], [1.29, 5.75, 16.36], [1.29, 9.66, 16.36], [1.89, 2.57, 16.59], [2.28, 7.7, 16.73], [2.96, 0.76, 16.99], [2.96, 4.38, 16.99], [1.16, 9.52, 18.38], [1.16, 5.89, 18.38], [1.84, 2.57, 18.64], [2.23, 7.7, 18.78], [2.83, 4.52, 19.01], [2.83, 0.62, 19.01], [3.66, 9.05, 19.33], [3.66, 6.36, 19.33], [4.56, 1.22, 19.67], [4.56, 3.91, 19.67], [5.39, 5.75, 19.98], [5.39, 9.66, 19.98], [0.52, 2.57, 20.21], [0.91, 7.7, 20.36], [1.59, 0.76, 20.62], [1.59, 4.38, 20.62], [5.26, 9.52, 22.0], [5.26, 5.89, 22.0], [0.47, 2.57, 22.26], [0.86, 7.7, 22.41], [1.46, 4.52, 22.64], [1.46, 0.62, 22.64], [2.29, 9.05, 22.95], [2.29, 6.36, 22.95], [3.19, 1.22, 23.29], [3.19, 3.91, 23.29], [4.02, 5.75, 23.61], [4.02, 9.66, 23.61], [4.63, 2.57, 23.83], [5.01, 7.7, 23.98], [0.22, 0.76, 24.24], [0.22, 4.38, 24.24], [3.89, 9.52, 25.63], [3.89, 5.89, 25.63], [4.58, 2.57, 25.89], [4.96, 7.7, 26.03], [0.09, 4.52, 26.26], [0.09, 0.62, 26.26], [0.93, 9.05, 26.56], [0.93, 6.36, 26.56], [1.83, 1.22, 26.88], [1.83, 3.91, 26.88], [2.65, 5.73, 27.16], [2.66, 9.68, 27.16], [3.28, 2.57, 27.39], [3.67, 7.7, 27.65], [4.32, 0.75, 27.92], [4.32, 4.38, 27.92], [2.34, 9.49, 29.21], [2.33, 5.91, 29.21], [3.04, 2.57, 29.44], [3.51, 7.7, 29.64], [4.12, 4.53, 29.96], [4.13, 0.6, 29.96], [4.85, 9.05, 30.37], [4.85, 6.36, 30.37], [0.25, 1.23, 30.75], [0.25, 3.9, 30.74], [1.34, 5.78, 30.78], [1.34, 9.63, 30.78], [1.84, 2.57, 30.89], [1.94, 7.7, 31.29], [2.7, 0.79, 31.53], [2.7, 4.34, 31.54], [4.64, 7.71, 42.88], [1.91, 5.14, 40.22], [4.64, 7.71, 37.57], [1.87, 5.19, 35.02], [4.34, 7.71, 32.82], [4.64, 2.58, 42.88], [1.91, 0.0, 40.22], [4.64, 2.58, 37.57], [1.88, 10.22, 35.0], [4.52, 2.58, 32.96]], "relaxed_positions_A": [[0.02, 9.51, 7.52], [0.02, 5.9, 7.52], [0.72, 2.57, 7.82], [0.86, 7.7, 8.06], [1.36, 4.5, 8.24], [1.37, 0.64, 8.24], [2.43, 9.01, 8.36], [2.42, 6.4, 8.36], [3.3, 1.21, 8.72], [3.3, 3.93, 8.72], [4.07, 5.76, 9.0], [4.07, 9.65, 9.0], [4.64, 2.57, 9.28], [5.16, 7.7, 9.55], [0.37, 0.75, 9.81], [0.37, 4.38, 9.81], [3.91, 9.51, 11.11], [3.91, 5.9, 11.11], [4.57, 2.57, 11.37], [4.96, 7.7, 11.57], [0.09, 4.53, 11.8], [0.09, 0.61, 11.8], [0.92, 9.05, 12.15], [0.92, 6.36, 12.15], [1.83, 1.22, 12.42], [1.83, 3.91, 12.42], [2.66, 5.75, 12.74], [2.66, 9.66, 12.74], [3.27, 2.57, 12.96], [3.65, 7.7, 13.11], [4.33, 0.76, 13.37], [4.33, 4.38, 13.37], [2.53, 9.52, 14.76], [2.53, 5.89, 14.76], [3.21, 2.57, 15.02], [3.6, 7.7, 15.16], [4.2, 4.52, 15.39], [4.2, 0.62, 15.39], [5.03, 9.05, 15.7], [5.03, 6.36, 15.7], [0.46, 1.22, 16.04], [0.46, 3.91, 16.04], [1.29, 5.75, 16.36], [1.29, 9.66, 16.36], [1.89, 2.57, 16.59], [2.28, 7.7, 16.73], [2.96, 0.76, 16.99], [2.96, 4.38, 16.99], [1.16, 9.52, 18.38], [1.16, 5.89, 18.38], [1.84, 2.57, 18.64], [2.23, 7.7, 18.78], [2.83, 4.52, 19.01], [2.83, 0.62, 19.01], [3.66, 9.05, 19.33], [3.66, 6.36, 19.33], [4.56, 1.22, 19.67], [4.56, 3.91, 19.67], [5.39, 5.75, 19.98], [5.39, 9.66, 19.98], [0.52, 2.57, 20.21], [0.91, 7.7, 20.36], [1.59, 0.76, 20.62], [1.59, 4.38, 20.62], [5.26, 9.52, 22.0], [5.26, 5.89, 22.0], [0.47, 2.57, 22.26], [0.86, 7.7, 22.41], [1.46, 4.52, 22.64], [1.46, 0.62, 22.64], [2.29, 9.05, 22.95], [2.29, 6.36, 22.95], [3.19, 1.22, 23.29], [3.19, 3.91, 23.29], [4.02, 5.75, 23.61], [4.02, 9.66, 23.61], [4.63, 2.57, 23.83], [5.01, 7.7, 23.98], [0.22, 0.76, 24.24], [0.22, 4.38, 24.24], [3.89, 9.52, 25.63], [3.89, 5.89, 25.63], [4.58, 2.57, 25.89], [4.96, 7.7, 26.03], [0.09, 4.52, 26.26], [0.09, 0.62, 26.26], [0.92, 9.05, 26.57], [0.92, 6.36, 26.57], [1.83, 1.22, 26.85], [1.83, 3.92, 26.85], [2.66, 5.79, 27.2], [2.66, 9.62, 27.2], [3.23, 2.57, 27.39], [3.61, 7.7, 27.61], [4.32, 0.75, 27.92], [4.32, 4.39, 27.92], [2.36, 9.54, 29.22], [2.36, 5.87, 29.22], [3.01, 2.57, 29.42], [3.41, 7.7, 29.71], [4.12, 4.57, 29.94], [4.12, 0.57, 29.94], [4.85, 9.05, 30.37], [4.85, 6.36, 30.37], [0.26, 1.25, 30.69], [0.26, 3.89, 30.69], [1.31, 5.75, 30.81], [1.31, 9.65, 30.81], [1.84, 2.57, 30.89], [1.94, 7.7, 31.28], [2.71, 0.81, 31.57], [2.71, 4.33, 31.57], [4.88, 7.7, 42.86], [2.14, 5.13, 40.21], [4.88, 7.71, 37.55], [2.16, 5.06, 34.49], [4.51, 7.7, 32.82], [4.88, 2.57, 42.86], [2.14, -0.0, 40.21], [4.88, 2.57, 37.55], [2.16, 10.35, 34.48], [4.58, 2.57, 32.94]], "largest_force_eV_per_A": 0.069}, "notes_on_the_results": {"warnings": ["The Fermi level has reached r²SCAN's own conduction band, whose carriers hold it back, so the barriers are less sure. The edges are read just behind the relaxed atoms."]}, "run_times": ["structure search with the learned potential PET-MAD and D3 (122 atoms): 191 s on 16 vCPUs (AMD EPYC).", "r²SCAN+rVV10 potentials and edges of a bulk crystal in our DFT code (16 atoms): 6 s on 16 vCPUs (AMD EPYC).", "HSE06 band edges of a bulk crystal in our DFT code (16 atoms): 13 s on 16 vCPUs (AMD EPYC).", "r²SCAN+rVV10 relaxation of a slab in our DFT code, 2 runs (112 to 122 atoms): 154 to 1,213 s each on 16 vCPUs (AMD EPYC, Intel Xeon).", "r²SCAN+rVV10 single point of a slab in our DFT code, 2 runs (112 to 122 atoms): 154 to 342 s each on 16 vCPUs (Intel Xeon).", "r²SCAN+rVV10 relaxation of a slab in our DFT code (10 atoms): 46 s on 16 vCPUs (Intel Xeon).", "r²SCAN+rVV10 single point of a slab in our DFT code (10 atoms): 38 s on 16 vCPUs (Intel Xeon)."]}